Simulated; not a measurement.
{"series": "Adsorption of the secondary amines on hydroxylated monoclinic HfO₂(-111), with 2.3 terminal OH and 2.3 bridging OH per nm²", "what_changes": "the alkyl groups", "about": "These values are gathered from the members' own records, and the series may have further members that aren't given here. A pair of members is compared in the methods that have both. The methods disagree on it if two put it in opposite orders, each by more than any stated margin, and it's otherwise too close to tell if one is within that margin. Signs are counted likewise. A percentage is null where the mean size is within the margin. Agreement between methods doesn't show that they're right.", "quantities": [{"quantity": "adsorption energy, in eV", "methods_and_checks": ["Plane-wave PAW DFT, with one adsorbate in a periodic slab's cell. A learned potential proposed the poses, r²SCAN+rVV10 relaxed the best, and the other functionals took its lowest structure, which they relaxed again on metals and left as it was elsewhere, so another form may be lower in them. Each value is for the lowest structure found in which the adsorbate stays whole, counted from the clean slab and the free adsorbate, and is negative for binding. A member that reacted in every start, or in effect in its lowest structure, is missing. Reactions weren't searched for and no barrier was calculated, so a member with no remark on a lower product may be only metastable too. Members can also differ in their cell, as each one's coverage shows, and unlike surfaces in their slab's thickness and in how fully they're ended."], "members": [{"member": "HNMe2", "note": "0.8 per nm²; N bonded to the surface's Hf at 2.43 Å, hydrogen-bonded; its class is unchecked against measurements", "r²SCAN+rVV10": -1.53, "rev-vdW-DF2": -1.35, "RPBE-D3": -1.34, "HSE06-D3": -1.54, "ωB97M-V": -1.59}, {"member": "HNEtMe", "note": "0.8 per nm²; N bonded to the surface's Hf at 2.44 Å, hydrogen-bonded; its class is unchecked against measurements", "r²SCAN+rVV10": -1.54, "rev-vdW-DF2": -1.33, "RPBE-D3": -1.34, "HSE06-D3": -1.55, "ωB97M-V": -1.61}, {"member": "HNEt2", "note": "0.8 per nm²; N bonded to the surface's Hf at 2.44 Å, hydrogen-bonded; its class is unchecked against measurements", "r²SCAN+rVV10": -1.53, "rev-vdW-DF2": -1.31, "RPBE-D3": -1.37, "HSE06-D3": -1.55, "ωB97M-V": -1.59}], "agreement": {"margin": 0.05, "all methods": {"on_each_member's_sign": {"agree": 3, "disagree": 0}, "on_each_pair's_order": {"agree": 0, "disagree": 0, "too_close_to_tell": 3}}, "rev-vdW-DF2 against r²SCAN+rVV10": {"on_each_member's_sign": {"agree": 3, "disagree": 0}, "on_each_pair's_order": {"agree": 0, "disagree": 0, "too_close_to_tell": 3}, "mean_difference": 0.203, "mean_absolute_difference_as_percent_of_the_mean_size": 13.3, "mean_absolute_difference_in_changes_between_members_as_percent_of_their_mean_size": null}, "RPBE-D3 against r²SCAN+rVV10": {"on_each_member's_sign": {"agree": 3, "disagree": 0}, "on_each_pair's_order": {"agree": 0, "disagree": 0, "too_close_to_tell": 3}, "mean_difference": 0.183, "mean_absolute_difference_as_percent_of_the_mean_size": 12.0, "mean_absolute_difference_in_changes_between_members_as_percent_of_their_mean_size": null}, "HSE06-D3 against r²SCAN+rVV10": {"on_each_member's_sign": {"agree": 3, "disagree": 0}, "on_each_pair's_order": {"agree": 0, "disagree": 0, "too_close_to_tell": 3}, "mean_difference": -0.0133, "mean_absolute_difference_as_percent_of_the_mean_size": 0.9, "mean_absolute_difference_in_changes_between_members_as_percent_of_their_mean_size": null}, "ωB97M-V against r²SCAN+rVV10": {"on_each_member's_sign": {"agree": 3, "disagree": 0}, "on_each_pair's_order": {"agree": 0, "disagree": 0, "too_close_to_tell": 3}, "mean_difference": -0.0633, "mean_absolute_difference_as_percent_of_the_mean_size": 4.1, "mean_absolute_difference_in_changes_between_members_as_percent_of_their_mean_size": null}}}]}